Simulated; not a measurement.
{"formula": "YV6Ge6", "space_group": "P6/mmm", "property": "orbital make-up of the electronic states", "method": {"name": "r²SCAN, with Löwdin's projections of the states", "program": "our DFT code", "known_error": "In our tests on 61 crystals, our DFT code and VASP agreed within 0.05 eV on a centre and 1 point on a share nine times in ten, but another choice of orbitals often changes a share by 10 to 60% of itself, and typically moves a centre by 0.1 eV, or by 0.3 for an early metal's d and 0.7 for a metal's p."}, "notes": ["Our DFT code projects the states on free atoms' orbitals, made orthogonal by Löwdin's method, and our own script averages over energy, so counts and shares are approximate.", "A shell's centre is the mean energy of the middle 80% of its filled states, over all its element's atoms, and its marks are the means around their 10% and 90% points. Its count includes its share of the bonds, so a formally empty shell has one too.", "Energies are from the Fermi level, and states are counted down to −17 eV. A shell may have gaps between its marks, so its centre is a mean and needn't be a level. Weight in a distant band can pull a mark far out, and the centre too.", "Densities of states are of both spins, and are converged to about 5%, except beside narrow peaks and in dips. Those at the Fermi level are averaged over about 0.1 eV, so beside a steep edge they take in its tail.", "The rest of the states lies in shells that aren't named, such as most elements' outer s, or in no orbital, as between the atoms. Most metals' empty p shells aren't projected on, so their neighbours' counts and shares take in part of that weight.", "The d shell of Y is wide enough to take in part of the neighbours' states, so its weight in the filled states and at the Fermi level can be too high."], "structure": {"cell": {"a": 5.225, "c": 8.429}, "sites": [["Y", "1a", 0, 0, 0], ["V", "6i", 0.5, 0, 0.2516], ["Ge", "2c", "1/3", "2/3", 0], ["Ge", "2d", "1/3", "2/3", 0.5], ["Ge", "2e", 0, 0, 0.3406]], "relaxed_in": "r²SCAN", "starting_structure": "a guess, made by putting other elements into another crystal's structure, and relaxing or resizing it with learned potentials"}, "values": {"filled_shells": {"Y 4d": {"electrons_per_atom": 2.4, "centre_eV": -2.52, "lower_mark_eV": -8.2, "upper_mark_eV": -0.5}, "V 3d": {"electrons_per_atom": 4.0, "centre_eV": -1.59, "lower_mark_eV": -4.3, "upper_mark_eV": -0.4}, "Ge 4s": {"electrons_per_atom": 1.4, "centre_eV": -8.7, "lower_mark_eV": -10.8, "upper_mark_eV": -5.0}, "Ge 4p": {"electrons_per_atom": 2.9, "centre_eV": -3.0, "lower_mark_eV": -6.4, "upper_mark_eV": -1.0}}, "states_at_the_fermi_level_per_eV_per_atom": 0.28, "mean_states_per_eV_per_atom_in_ranges_from_the_fermi_level": {"−1.5 to 0 eV": 0.97, "−0.3 to 0 eV": 0.44, "0 to 0.3 eV": 0.25, "0 to 1.5 eV": 0.58}, "shares_at_the_fermi_level_percent": {"V 3d": 84, "Ge 4p": 9, "Y 4d": 3, "Ge 4s": 1, "the rest": 3}, "states_at_the_fermi_level_per_eV_per_atom_of_its_element": {"Y 4d": 0.1, "V 3d": 0.5, "Ge 4s": 0.005, "Ge 4p": 0.057}}, "ground_state": {"method": "r²SCAN", "program": "our DFT code", "energy_above_hull_meV_per_atom": 0, "magnetic_order": "none"}, "notes_on_the_results": {"notes": ["Within 1.5 eV of the Fermi level the density of states, per eV and atom and averaged over about 0.1 eV, is highest (1.60) at −1.00 eV. It stays above half of that from −1.73 to −0.58 eV, which reaches beyond those 1.5 eV. Within 1.5 eV of the Fermi level it is lowest (0.23) at +0.10 eV."]}, "run_times": {"this_property": ["Our DFT code, r²SCAN single point with density of states (13 atoms, 320 k-points, 1,800-point k-mesh for the density of states): 18 s on 16 vCPUs (AMD EPYC)."]}}